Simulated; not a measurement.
{"formula": "AuMo6Se6", "space_group": "C2/m", "property": "plasma frequency and Fermi velocity", "method": {"name": "r²SCAN+rVV10", "program": "The DFT code and BoltzTraP2 26.3.1", "known_error": "In our tests on 28 metals, its plasma frequencies missed the measured ones by 13% in the median and were mostly too high, most of all in the magnets Fe and FeSn, at 1.7 and 2.6 times the measured."}, "notes": ["BoltzTraP2 interpolated the bands from 614 irreducible k-points. The sums over the Fermi surface are at 300 K, without spin–orbit coupling. The plasma frequency is Drude's, unscreened. All electrons are taken to have one mean free path λ, which isn't calculated. Correlations that make electrons heavier are left out."], "values": {"plasma_frequency_eV": 1.44, "rms_fermi_velocity_1e5_m_per_s": 2.02, "resistivity_times_mean_free_path_1e-16_ohm_m2": 61.4, "lowest_plasma_frequency_eV": 0.58, "highest_plasma_frequency_eV": 2.06, "resistivity_times_mean_free_path_along_best_axis_1e-16_ohm_m2": 38.9, "resistivity_times_mean_free_path_along_worst_axis_1e-16_ohm_m2": 199}, "structure": {"cell": {"a": 16.332, "b": 4.471, "c": 8.809, "beta": 118.91}, "sites": [["Au", "2a", 0, 0, 0], ["Mo", "4i", 0.1431, 0, 0.3815], ["Mo", "4i", 0.2916, 0, 0.6971], ["Mo", "4i", 0.3143, 0, 0.4189], ["Se", "4i", 0.124, 0, 0.6575], ["Se", "4i", 0.1721, 0, 0.0996], ["Se", "4i", 0.4595, 0, 0.72]], "relaxed_in": "r²SCAN+rVV10", "starting_structure": "a guess, made by putting other elements into a known structure and scaling its cell"}, "ground_state": {"method": "r²SCAN+rVV10", "program": "dft", "energy_above_hull_meV_per_atom": 117, "magnetic_order": "none"}, "notes_on_the_results": {"notes": ["The plasma frequency is 2.06 eV along b, 1.27 at 26° from the normal to the ab plane and 0.58 at 6° from [10−1], with a root mean square of 1.44. On their own k-mesh, these sums have 0.42 states per eV and atom at the Fermi level.", "The resistivity times λ is 38.9 × 10⁻¹⁶ Ω m² along b, 55.1 at 24° from the normal to the ab plane and 199 at 3° from [10−1], with a harmonic mean of 61.4."]}, "run_times": {"this_property": ["r²SCAN+rVV10 single point with band energies, 5 runs (13 atoms, 200 k-points): from 37 s (bands at 320 k-points) to 59 s (bands at 214 k-points) on 16 vCPUs (Intel Xeon), summing to 3.8 min.", "BoltzTraP2, band interpolation and Boltzmann transport, 3 runs (13 atoms, 5 bands): from 3 s (85 irreducible k-points) to 4 s (614 irreducible k-points) on 4 vCPUs (AMD EPYC), summing to 10 s.", "Together these used 61 vCPU-minutes."]}}